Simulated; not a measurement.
{"formula": "EuTc2O8", "space_group": "P-3m1", "property": "plasma frequency and Fermi velocity", "method": {"name": "r²SCAN+rVV10", "program": "The DFT code and BoltzTraP2 26.3.1", "known_error": "In our tests on 28 metals, its plasma frequencies missed the measured ones by 13% in the median and were mostly too high, most of all in the magnets Fe and FeSn, at 1.7 and 2.6 times the measured."}, "notes": ["BoltzTraP2 interpolated the bands from 441 irreducible k-points. The sums over the Fermi surface are at 300 K, without spin–orbit coupling. The plasma frequency is Drude's, unscreened. All electrons are taken to have one mean free path λ, which isn't calculated. Correlations that make electrons heavier are left out.", "These are the figures of the magnetic order that is given, and can change much with that order.", "The remaining notes are on the crystal's structure and ground state.", "r²SCAN can make the volume of a compound of divalent Eu 5% too small."], "caution": "Some of these results are doubtful; see the notes after them.", "structure": {"cell": {"a": 6.366, "c": 4.9}, "sites": [["Eu", "1a", 0, 0, 0], ["Tc", "2d", "1/3", "2/3", 0.3637], ["O", "2d", "1/3", "2/3", 0.7095], ["O", "6i", 0.1841, 0.8159, 0.2555]], "relaxed_in": "r²SCAN+rVV10", "starting_structure": "a guess, made by putting other elements into another crystal's structure, and relaxing or resizing it with learned potentials"}, "values": {"plasma_frequency_eV": 0.51, "rms_fermi_velocity_1e5_m_per_s": 0.96, "resistivity_times_mean_free_path_1e-16_ohm_m2": 270, "lowest_plasma_frequency_eV": 0.4, "highest_plasma_frequency_eV": 0.56, "resistivity_times_mean_free_path_along_best_axis_1e-16_ohm_m2": 232, "resistivity_times_mean_free_path_along_worst_axis_1e-16_ohm_m2": 404, "spin_polarisation_of_current_percent": 100}, "ground_state": {"method": "r²SCAN+rVV10", "program": "dft", "energy_above_hull_meV_per_atom": 6, "magnetic_order": "ferromagnetic", "kind_of_order_is_decided_in_this_method": false}, "notes_on_the_results": {"notes": ["The plasma frequency is 0.56 eV in the ab plane and 0.40 along c, with a root mean square of 0.51.", "The resistivity times λ is 232 × 10⁻¹⁶ Ω m² in the ab plane and 404 along c, with a harmonic mean of 270.", "The mean plasma frequency is 0.51 eV for the majority spin and 0.03 eV for the minority spin, which add in squares. In these sums the two spins have 0.17 and 0.00 states per eV and atom. With one relaxation time, the current's spin polarisation is 100%, in favour of the majority spin.", "r²SCAN+rVV10 puts europium's filled 4f states too high, so the real crystal may be a semiconductor, with no Fermi surface.", "In this method it has few carriers, whose number rests on a slight overlap of the bands, so these figures are only rough.", "The remaining notes are on the crystal's structure and ground state.", "The crystal's relaxation moved far from the starting structure.", "The magnetic order is undecided, since the lowest states are too close to rank with confidence.", "r²SCAN puts europium's filled 4f states too high, which often closes a gap, and then makes its magnetic order unreliable. In that functional the crystal's electrons nearly fill whole bands, so the real one may well be a semiconductor.", "r²SCAN+rVV10 can choose the wrong magnetic order in a metal."]}, "run_times": {"this_property": ["r²SCAN+rVV10 single point with band energies, 5 runs (11 atoms, 576 k-points, spin-polarised): from 18 s (bands at 69 k-points) to 48 s (bands at 320 k-points) on 16 vCPUs (Intel Xeon), summing to 2.9 min.", "BoltzTraP2, band interpolation and Boltzmann transport, 3 runs (11 atoms, 12 bands): from 4 s (441 irreducible k-points) to 5 s (164 irreducible k-points) on 4 vCPUs (AMD EPYC), summing to 14 s.", "Together these used 47 vCPU-minutes."]}}